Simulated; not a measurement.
{"material": "P31c Si₃N₄(10-10) on R-3m Bi₂Te₃(0001)", "family": "junctions of semiconductors and insulators", "design": {"substrate": "Bi2Te3", "film": "Si3N4 P31c", "fit": 1}, "method": "One abrupt interface between two stoichiometric slabs in vacuum, at 0 K, with the film strained to the substrate. Indices are on the axes of each space group's standard setting. Each crystal was relaxed beforehand in r²SCAN+rVV10 in VASP. The learned potential PET-MAD ranked its faces and endings, and with D3 chose the arrangement, and but for magnetic metals and some other magnets set the film's thinning and inner displacements and each slab's far face, which DFT holds as they are. r²SCAN+rVV10 in our DFT code (PAW, 480 eV, dipole correction) relaxed up to 6 Å on each side of the interface, and the same atoms of each slab alone, for up to three pairs of endings. The values are those of the pair with the highest work of separation less the cost of its two cuts, which is the potential's less what the bare slabs gain in DFT. Band edges are those of the unstrained bulk crystals in HSE06, plus any spin–orbit shift, lined up by the atoms' potentials in each slab's middle, and followed to the interface along any field there. The spin–orbit shifts of Bi₂Te₃ are HSE06's own, on that build. They're how far the whole zone's edges move, against the mean potential, when the coupling is turned on.", "check_against_measurements": {"summary": "The valence offsets were compared with published measurements on 103 pairs, whatever face was measured, and the conduction offsets on 40, many of them derived from measured gaps. They were 0.91 and 0.93 eV off (root mean square). Half of the valence offsets were within 0.38 eV, but 19 missed by over 1 eV, and the worst by 3.9 eV. Sorted afterwards, those with a face that is said to be made neutral by a partly filled plane, or with a warning of a field, did no better than predicting no change, and those with a gap of over 6 eV were about 1.2 eV off. The work and the dipole are unchecked. About a fifth of the library was added after this comparison: most of its magnets, ordered alloys and semimetals, every crystal of over 24 atoms, and those with Pr, Nd or a noble gas.", "properties": {"valence offset": {"bar": "missed, with a mean error in a change of 0.92 eV, against a bar of 0.35 and 1.76 for predicting no change", "least_change_taken_as_resolved": "0.95 eV"}, "conduction offset": {"bar": "missed, with a mean error in a change of 0.70 eV, against a bar of 0.35 and 1.42 for predicting no change", "least_change_taken_as_resolved": "0.95 eV"}}}, "known_limit": "Our DFT code often warns that a k-mesh, which is shifted off Γ, lacks the crystal's symmetry. For 107 bulk crystals with that warning, the HSE06 gaps were within 0.1 eV of VASP's. Its effect on the slabs is untested.", "warnings": ["Only those faces of Si₃N₄ that have small cells were tried, so it may have one of lower energy.", "Nothing tests how far the two crystals would react in time, or whether this interface could be grown. Other faces, endings or oxygen contents can give very different values."], "caution": "Some of these results are doubtful; see the notes after them.", "substrate": {"formula": "Bi2Te3", "space_group": "R-3m", "lattice_lengths_A": [4.393, 4.393, 31.582], "face": "(0001)", "cells_in_the_ending": 1, "outer_planes_before_relaxing": "Te, Bi at 1.7 Å", "on_the_relaxed_bare_face": "each element's outermost atom lies at a depth of 0.0 Å for Te and 1.7 Å for Bi", "hse06_gap_eV": 0.08, "r2scan_rvv10_gap_without_spin_orbit_coupling_eV": 0.72, "spin_orbit_coupling_included": true, "bare_ionisation_energy_eV": 5.29, "bare_electron_affinity_eV": 5.21}, "film": {"formula": "Si3N4", "space_group": "P31c", "lattice_lengths_A": [7.744, 7.744, 5.614], "face": "(10-10)", "cells_in_the_ending": 1, "outer_planes_before_relaxing": "Si, SiN at 0.7 Å, N₄ at 1.2 Å, Si at 1.7 Å (the cut goes through a plane of Si₂, and leaves it partly filled, with Si)", "on_the_relaxed_bare_face": "each element's outermost atom lies at a depth of 0.0 Å for Si and 0.1 Å for N", "note": "The lattice lengths are the unstrained crystal's, and the bare levels the strained film's.", "hse06_gap_eV": 6.14, "r2scan_rvv10_gap_without_spin_orbit_coupling_eV": 5.31, "spin_orbit_coupling_included": false, "bare_ionisation_energy_eV": 6.79, "bare_electron_affinity_eV": 0.65}, "fit": "3 cells of Si₃N₄(10-10) on 8 of Bi₂Te₃(0001), with [1-210] along [10-10], in 133.7 Å² and 372 atoms; the film is strained by +4.3% and −1.7% in the plane and −0.7% along its normal", "values": {"valence_offset_eV": -1.68, "conduction_offset_eV": 4.38, "work_of_separation_J_per_m2": 0.72, "shortest_distance_across_A": 2.06, "interface_dipole_eV": -0.18, "alignment": "straddling (type I), with the lower conduction edge in Bi₂Te₃ and the higher valence edge in Bi₂Te₃"}, "standard_errors": {}, "definitions": {"valence_offset_eV": "The film's valence edge less the substrate's.", "conduction_offset_eV": "The film's conduction edge less the substrate's.", "work_of_separation_J_per_m2": "The energy to part the interface into two relaxed slabs, with the film still strained.", "shortest_distance_across_A": "The shortest distance between an atom of the substrate and one of the film.", "interface_dipole_eV": "How far joining raises the film's levels against the substrate's, from where a common vacuum level puts them."}, "search": ["the learned potential PET-MAD, with D3's dispersion, relaxed 32 placings of 2 pairs of endings, and has a work of separation of 0.74 J/m² for this one", "Bi₂Te₃ ends, before relaxing and in one cell of its face, in Te, Bi at 1.7 Å", "Si₃N₄ ends, before relaxing and in one cell of its face, in Si, SiN at 0.7 Å, N₄ at 1.2 Å, Si at 1.7 Å (the cut goes through a plane of Si₂, and leaves it partly filled, with Si)"], "other_endings": ["in the same DFT with Si₃N₄ ending in N₂, Si₂N at 0.5 Å, Si at 1.1 Å, Si at 1.7 Å (the cut goes through a plane of N₄, and leaves it partly filled, with N₂), which ranks 0.98 J/m² behind: valence offset −3.42 eV, conduction offset +2.64 eV, dipole +0.24 eV and work of separation 0.22 J/m², with a bare ionisation energy of 8.96 eV for Si₃N₄ and N–Te nearest across (its joined cell's furthest atom, of N, moved 1.37 Å; less sure, for states deep in a bare slab's gap, a rearranged joined cell and a rearranged bare slab)"], "bonding": "shortest distance across 2.06 Å (N–Te, the film's atom first); contacts within 1.17 times their covalent radii and 0.7 Å of both atoms' shortest: N–Te 1.5 per nm² at 2.06–2.08 Å, Si–Te 2.2 per nm² at 2.50–2.56 Å", "structure": {"cell_A": [[0.0, 7.609, 0.0], [-17.573, 0.0, 0.0], [0.0, 0.0, 64.0]], "symbols": "Te Bi Te Bi Te Te Bi Te Bi Te Te Bi Te Bi Te Te Bi Te Bi Te Te Bi Te Bi Te Te Bi Te Bi Te Te Bi Te Bi Te Te Bi Te Bi Te Te Bi Te Bi Te Te Bi Te Bi Te Te Bi Te Bi Te Te Bi Te Bi Te Te Bi Te Bi Te Te Bi Te Bi Te Te Bi Te Bi Te Te Bi Te Bi Te Te Bi Te Bi Te Te Bi Te Bi Te Te Bi Te Bi Te Te Bi Te Bi Te Te Bi Te Bi Te Te Bi Te Bi Te Te Bi Te Bi Te Te Bi Te Bi Te Si Si N N N N N Si Si Si Si N N N N N N Si Si Si Si N N N N N Si Si Si Si N N N N N Si Si Si Si N N N N N N Si Si Si Si N N N N N Si Si Si Si N N N N N Si Si Si Si N N N N N N Si Si Si Si N N N N N Si Si Si Si N N N N N Si Si Si Si N N N N N N Si Si Si Si N N N N N Si Si Si Si N N N N N Si Si Si Si N N N N N N Si Si Si Si N N N N N Si Si Si Si N N N N N Si Si Si Si N N N N N N Si Si Si Si N N N N N Si Si Si Si N N N N N Si Si Si Si N N N N N N Si Si Si Si N N N N N Si Si Si Si N N N N N Si Si Si Si N N N N N N Si Si Si Si N N N N N Si Si Si Si N N N N N Si Si Si Si N N N N N N Si Si Si Si N N N N N Si Si", "substrate_atoms": 120, "positions_from_the_learned_potential_A": [[-13.17, 0.0, 7.13], [-10.98, 1.27, 8.83], [-13.18, 2.54, 10.9], [-13.18, 0.0, 12.93], [-10.98, 1.27, 14.65], [-13.18, 2.54, 17.66], [-10.98, 3.8, 19.38], [-10.98, 1.27, 21.42], [-13.18, 2.54, 23.46], [-10.98, 3.8, 25.18], [-10.98, 1.27, 28.19], [-13.18, 2.54, 29.91], [-13.17, 7.57, 31.81], [-11.14, 1.17, 33.92], [-13.32, 2.58, 35.54], [-15.37, 3.81, 7.13], [-13.17, 5.08, 8.83], [-15.37, 6.34, 10.9], [-15.38, 3.8, 12.93], [-13.18, 5.07, 14.65], [-15.38, 6.34, 17.66], [-13.18, 7.61, 19.38], [-13.18, 5.07, 21.42], [-15.38, 6.34, 23.46], [-13.18, 7.61, 25.18], [-13.18, 5.07, 28.19], [-15.38, 6.34, 29.91], [-15.42, 3.84, 31.96], [-13.3, 5.13, 34.01], [-15.41, 6.42, 35.77], [-8.78, 0.0, 7.13], [-6.58, 1.27, 8.83], [-8.78, 2.54, 10.9], [-8.79, 0.0, 12.93], [-6.59, 1.27, 14.65], [-8.79, 2.54, 17.66], [-6.59, 3.8, 19.38], [-6.59, 1.27, 21.42], [-8.79, 2.54, 23.46], [-6.59, 3.8, 25.18], [-6.59, 1.27, 28.19], [-8.79, 2.54, 29.91], [-8.81, 7.57, 32.02], [-6.5, 0.24, 34.57], [-9.2, 2.5, 35.76], [-10.98, 3.81, 7.13], [-8.78, 5.08, 8.83], [-10.98, 6.34, 10.9], [-10.98, 3.8, 12.93], [-8.79, 5.07, 14.65], [-10.98, 6.34, 17.66], [-8.79, 7.61, 19.38], [-8.79, 5.07, 21.42], [-10.98, 6.34, 23.46], [-8.79, 7.61, 25.18], [-8.79, 5.07, 28.19], [-10.98, 6.34, 29.91], [-10.98, 3.83, 32.04], [-9.12, 5.21, 34.26], [-11.27, 6.42, 35.93], [-4.39, 0.0, 7.13], [-2.19, 1.27, 8.83], [-4.39, 2.54, 10.9], [-4.39, 0.0, 12.93], [-2.2, 1.27, 14.65], [-4.39, 2.54, 17.66], [-2.2, 3.8, 19.38], [-2.2, 1.27, 21.42], [-4.39, 2.54, 23.46], [-2.2, 3.8, 25.18], [-2.2, 1.27, 28.19], [-4.39, 2.54, 29.91], [-4.28, 0.07, 31.91], [-2.17, 1.1, 34.0], [-4.56, 2.45, 35.48], [-6.58, 3.81, 7.13], [-4.39, 5.08, 8.83], [-6.59, 6.34, 10.9], [-6.59, 3.8, 12.93], [-4.39, 5.07, 14.65], [-6.59, 6.34, 17.66], [-4.39, 7.61, 19.38], [-4.39, 5.07, 21.42], [-6.59, 6.34, 23.46], [-4.39, 7.61, 25.18], [-4.39, 5.07, 28.19], [-6.59, 6.34, 29.91], [-6.6, 3.8, 31.91], [-4.52, 5.44, 33.9], [-6.93, 5.9, 36.69], [-17.57, 0.0, 7.13], [-15.37, 1.27, 8.83], [-17.57, 2.54, 10.9], [-17.57, 0.0, 12.93], [-15.38, 1.27, 14.65], [-17.57, 2.54, 17.66], [-15.38, 3.8, 19.38], [-15.38, 1.27, 21.42], [-17.57, 2.54, 23.46], [-15.38, 3.8, 25.18], [-15.38, 1.27, 28.19], [-0.0, 2.54, 29.91], [-0.05, 7.58, 31.96], [-15.26, 1.17, 33.81], [-17.28, 2.5, 35.53], [-2.19, 3.81, 7.13], [-17.57, 5.08, 8.83], [-2.19, 6.34, 10.9], [-2.2, 3.8, 12.93], [-0.0, 5.07, 14.65], [-2.2, 6.34, 17.66], [-0.0, 7.61, 19.38], [-0.0, 5.07, 21.42], [-2.2, 6.34, 23.46], [-0.0, 7.61, 25.18], [-17.57, 5.07, 28.19], [-2.2, 6.34, 29.91], [-2.18, 3.75, 31.97], [-0.04, 5.24, 34.05], [-2.25, 6.33, 35.9], [-13.5, 2.18, 56.87], [-10.45, 0.7, 56.34], [-9.31, 1.93, 56.79], [-12.13, 1.36, 56.46], [-10.02, 6.81, 56.68], [-7.74, 3.8, 56.42], [-10.74, 4.35, 56.06], [-9.39, 3.43, 55.84], [-12.28, 4.24, 55.36], [-12.24, 1.37, 54.64], [-10.47, 5.96, 55.33], [-12.2, 5.8, 54.66], [-10.68, 0.7, 54.51], [-9.28, 2.97, 54.18], [-12.3, 2.99, 54.16], [-7.83, 0.58, 54.2], [-9.19, 5.7, 54.05], [-13.5, 6.51, 53.76], [-9.32, 1.35, 53.67], [-9.33, 4.26, 53.08], [-12.28, 3.32, 52.5], [-7.89, 4.15, 52.1], [-10.8, 4.18, 52.13], [-13.2, 6.76, 52.02], [-9.26, 1.29, 51.94], [-12.18, 1.82, 51.63], [-13.54, 0.72, 51.38], [-13.53, 5.43, 50.97], [-10.6, 1.62, 50.86], [-10.6, 4.52, 50.44], [-9.25, 5.62, 50.19], [-12.19, 5.09, 49.89], [-10.28, 2.95, 49.8], [-7.88, 0.34, 49.69], [-10.81, 0.36, 49.68], [-9.36, 7.1, 49.28], [-12.29, 0.44, 48.72], [-12.3, 5.14, 48.15], [-10.6, 2.73, 48.12], [-12.19, 1.96, 47.89], [-10.81, 4.37, 47.6], [-9.36, 6.77, 47.58], [-12.29, 6.77, 47.58], [-7.89, 4.37, 47.57], [-9.26, 1.97, 47.28], [-13.53, 2.73, 47.05], [-9.37, 5.15, 47.02], [-9.37, 0.45, 46.44], [-12.29, 7.1, 45.89], [-7.88, 0.36, 45.49], [-10.81, 0.35, 45.47], [-13.2, 2.95, 45.36], [-9.26, 5.09, 45.28], [-12.18, 5.62, 44.97], [-13.54, 4.52, 44.72], [-13.53, 1.62, 44.31], [-10.6, 5.43, 44.19], [-10.6, 0.72, 43.78], [-9.25, 1.82, 43.53], [-12.21, 1.25, 43.21], [-10.3, 6.75, 43.12], [-7.87, 4.18, 43.04], [-10.81, 4.16, 43.05], [-9.36, 3.32, 42.65], [-12.28, 4.26, 42.07], [-12.28, 1.34, 41.47], [-10.62, 6.51, 41.41], [-12.14, 5.71, 41.09], [-10.79, 0.56, 40.97], [-9.34, 2.97, 41.0], [-12.19, 2.97, 40.98], [-7.75, 0.59, 40.6], [-9.29, 5.79, 40.54], [-13.42, 5.98, 39.79], [-9.37, 1.36, 40.48], [-9.34, 4.23, 39.8], [-12.24, 3.41, 39.32], [-7.75, 4.42, 39.16], [-10.64, 3.87, 38.73], [-13.04, 6.85, 38.41], [-9.23, 1.41, 38.74], [-12.14, 1.95, 38.37], [-13.38, 0.79, 38.76], [-10.48, 2.3, 37.96], [-1.79, 2.18, 56.87], [-16.31, 0.7, 56.34], [-15.17, 1.93, 56.79], [-0.42, 1.36, 56.46], [-15.88, 6.81, 56.68], [-13.6, 3.8, 56.42], [-16.59, 4.35, 56.06], [-15.24, 3.43, 55.84], [-0.56, 4.24, 55.36], [-0.52, 1.37, 54.64], [-16.33, 5.96, 55.33], [-0.49, 5.8, 54.66], [-16.54, 0.7, 54.51], [-15.14, 2.97, 54.18], [-0.59, 2.99, 54.16], [-13.69, 0.58, 54.2], [-15.05, 5.7, 54.05], [-1.78, 6.51, 53.76], [-15.17, 1.35, 53.67], [-15.19, 4.26, 53.08], [-0.57, 3.32, 52.5], [-13.74, 4.15, 52.1], [-16.65, 4.18, 52.13], [-1.49, 6.76, 52.02], [-15.12, 1.29, 51.94], [-0.47, 1.82, 51.63], [-1.82, 0.72, 51.38], [-1.82, 5.43, 50.97], [-16.46, 1.62, 50.86], [-16.46, 4.52, 50.44], [-15.11, 5.62, 50.19], [-0.47, 5.09, 49.89], [-16.13, 2.95, 49.8], [-13.74, 0.34, 49.69], [-16.67, 0.36, 49.68], [-15.22, 7.1, 49.28], [-0.58, 0.44, 48.72], [-0.58, 5.14, 48.15], [-16.46, 2.73, 48.12], [-0.47, 1.96, 47.89], [-16.67, 4.37, 47.6], [-15.22, 6.77, 47.58], [-0.57, 6.77, 47.58], [-13.74, 4.37, 47.57], [-15.12, 1.97, 47.28], [-1.82, 2.73, 47.05], [-15.22, 5.15, 47.02], [-15.22, 0.45, 46.44], [-0.57, 7.1, 45.89], [-13.74, 0.36, 45.49], [-16.66, 0.35, 45.47], [-1.49, 2.95, 45.36], [-15.12, 5.09, 45.28], [-0.47, 5.62, 44.97], [-1.82, 4.52, 44.72], [-1.82, 1.62, 44.31], [-16.46, 5.43, 44.19], [-16.46, 0.72, 43.78], [-15.11, 1.82, 43.53], [-0.5, 1.25, 43.22], [-16.15, 6.75, 43.11], [-13.73, 4.18, 43.04], [-16.67, 4.15, 43.07], [-15.21, 3.31, 42.64], [-0.54, 4.27, 42.09], [-0.55, 1.34, 41.48], [-16.42, 6.52, 41.38], [-0.4, 5.7, 41.1], [-16.63, 0.58, 40.95], [-15.23, 3.0, 40.98], [-0.5, 2.97, 41.01], [-13.63, 0.72, 40.58], [-15.13, 5.8, 40.46], [-1.7, 5.97, 39.86], [-15.22, 1.4, 40.41], [-15.2, 4.23, 39.76], [-0.55, 3.42, 39.35], [-13.62, 4.35, 39.09], [-16.53, 3.84, 38.71], [-1.34, 6.84, 38.46], [-15.08, 1.44, 38.63], [-0.51, 1.93, 38.47], [-1.71, 0.78, 38.83], [-16.45, 2.25, 37.99], [-7.65, 2.18, 56.87], [-4.59, 0.7, 56.34], [-3.45, 1.93, 56.79], [-6.27, 1.36, 56.46], [-4.17, 6.81, 56.68], [-1.88, 3.8, 56.42], [-4.88, 4.35, 56.06], [-3.53, 3.43, 55.84], [-6.42, 4.24, 55.36], [-6.38, 1.37, 54.64], [-4.61, 5.96, 55.33], [-6.34, 5.8, 54.66], [-4.82, 0.7, 54.51], [-3.42, 2.97, 54.18], [-6.45, 2.99, 54.16], [-1.97, 0.58, 54.2], [-3.33, 5.7, 54.05], [-7.64, 6.51, 53.76], [-3.46, 1.35, 53.67], [-3.48, 4.26, 53.08], [-6.42, 3.32, 52.5], [-2.03, 4.15, 52.1], [-4.94, 4.18, 52.13], [-7.35, 6.76, 52.02], [-3.4, 1.29, 51.94], [-6.33, 1.82, 51.63], [-7.68, 0.72, 51.38], [-7.68, 5.43, 50.97], [-4.75, 1.62, 50.86], [-4.75, 4.52, 50.44], [-3.4, 5.62, 50.19], [-6.33, 5.09, 49.89], [-4.42, 2.95, 49.8], [-2.02, 0.34, 49.69], [-4.96, 0.36, 49.68], [-3.5, 7.1, 49.28], [-6.44, 0.44, 48.72], [-6.44, 5.14, 48.15], [-4.75, 2.73, 48.12], [-6.33, 1.96, 47.89], [-4.95, 4.37, 47.6], [-3.5, 6.77, 47.58], [-6.43, 6.77, 47.58], [-2.03, 4.37, 47.57], [-3.4, 1.97, 47.28], [-7.67, 2.73, 47.05], [-3.51, 5.15, 47.02], [-3.51, 0.45, 46.44], [-6.43, 7.1, 45.89], [-2.03, 0.36, 45.49], [-4.95, 0.35, 45.47], [-7.35, 2.95, 45.36], [-3.4, 5.09, 45.28], [-6.33, 5.62, 44.97], [-7.68, 4.52, 44.72], [-7.68, 1.62, 44.31], [-4.75, 5.43, 44.19], [-4.75, 0.72, 43.78], [-3.4, 1.82, 43.53], [-6.36, 1.24, 43.22], [-4.43, 6.75, 43.12], [-2.02, 4.19, 43.04], [-4.96, 4.15, 43.07], [-3.49, 3.32, 42.65], [-6.4, 4.24, 42.09], [-6.4, 1.31, 41.48], [-4.7, 6.51, 41.41], [-6.26, 5.7, 41.13], [-4.92, 0.56, 40.96], [-3.53, 2.99, 41.0], [-6.38, 2.94, 41.0], [-1.93, 0.69, 40.65], [-3.42, 5.79, 40.51], [-7.61, 6.04, 40.0], [-3.5, 1.39, 40.46], [-3.49, 4.22, 39.79], [-6.4, 3.43, 39.34], [-1.92, 4.36, 39.12], [-4.81, 3.84, 38.74], [-7.27, 6.87, 38.49], [-3.38, 1.4, 38.7], [-6.36, 1.97, 38.37], [-7.58, 0.87, 38.79], [-4.67, 2.26, 37.98]], "relaxed_positions_A": [[-13.17, 0.0, 7.13], [-10.98, 1.27, 8.83], [-13.18, 2.54, 10.9], [-13.18, 0.0, 12.93], [-10.98, 1.27, 14.65], [-13.18, 2.54, 17.66], [-10.98, 3.8, 19.38], [-10.98, 1.27, 21.42], [-13.18, 2.54, 23.46], [-10.98, 3.8, 25.18], [-10.98, 1.27, 28.19], [-13.18, 2.54, 29.91], [-13.14, 7.56, 31.83], [-11.1, 1.15, 33.95], [-13.29, 2.53, 35.53], [-15.37, 3.81, 7.13], [-13.17, 5.08, 8.83], [-15.37, 6.34, 10.9], [-15.38, 3.8, 12.93], [-13.18, 5.07, 14.65], [-15.38, 6.34, 17.66], [-13.18, 7.61, 19.38], [-13.18, 5.07, 21.42], [-15.38, 6.34, 23.46], [-13.18, 7.61, 25.18], [-13.18, 5.07, 28.19], [-15.38, 6.34, 29.91], [-15.43, 3.83, 32.0], [-13.2, 5.07, 34.0], [-15.31, 6.33, 35.75], [-8.78, 0.0, 7.13], [-6.58, 1.27, 8.83], [-8.78, 2.54, 10.9], [-8.79, 0.0, 12.93], [-6.59, 1.27, 14.65], [-8.79, 2.54, 17.66], [-6.59, 3.8, 19.38], [-6.59, 1.27, 21.42], [-8.79, 2.54, 23.46], [-6.59, 3.8, 25.18], [-6.59, 1.27, 28.19], [-8.79, 2.54, 29.91], [-8.72, 7.56, 32.13], [-6.44, 0.41, 34.5], [-9.17, 2.49, 35.78], [-10.98, 3.81, 7.13], [-8.78, 5.08, 8.83], [-10.98, 6.34, 10.9], [-10.98, 3.8, 12.93], [-8.79, 5.07, 14.65], [-10.98, 6.34, 17.66], [-8.79, 7.61, 19.38], [-8.79, 5.07, 21.42], [-10.98, 6.34, 23.46], [-8.79, 7.61, 25.18], [-8.79, 5.07, 28.19], [-10.98, 6.34, 29.91], [-10.92, 3.81, 32.04], [-8.96, 5.14, 34.1], [-11.12, 6.33, 35.85], [-4.39, 0.0, 7.13], [-2.19, 1.27, 8.83], [-4.39, 2.54, 10.9], [-4.39, 0.0, 12.93], [-2.2, 1.27, 14.65], [-4.39, 2.54, 17.66], [-2.2, 3.8, 19.38], [-2.2, 1.27, 21.42], [-4.39, 2.54, 23.46], [-2.2, 3.8, 25.18], [-2.2, 1.27, 28.19], [-4.39, 2.54, 29.91], [-4.4, 0.05, 31.78], [-2.33, 0.34, 34.51], [-4.33, 2.49, 35.5], [-6.58, 3.81, 7.13], [-4.39, 5.08, 8.83], [-6.59, 6.34, 10.9], [-6.59, 3.8, 12.93], [-4.39, 5.07, 14.65], [-6.59, 6.34, 17.66], [-4.39, 7.61, 19.38], [-4.39, 5.07, 21.42], [-6.59, 6.34, 23.46], [-4.39, 7.61, 25.18], [-4.39, 5.07, 28.19], [-6.59, 6.34, 29.91], [-6.62, 3.79, 31.89], [-4.42, 5.58, 33.84], [-6.76, 6.07, 36.66], [-17.57, 0.0, 7.13], [-15.37, 1.27, 8.83], [-17.57, 2.54, 10.9], [-17.57, 0.0, 12.93], [-15.38, 1.27, 14.65], [-17.57, 2.54, 17.66], [-15.38, 3.8, 19.38], [-15.38, 1.27, 21.42], [-17.57, 2.54, 23.46], [-15.38, 3.8, 25.18], [-15.38, 1.27, 28.19], [0.0, 2.54, 29.91], [-0.1, 7.55, 32.05], [-15.28, 1.12, 33.82], [-17.27, 2.41, 35.57], [-2.19, 3.81, 7.13], [-17.57, 5.08, 8.83], [-2.19, 6.34, 10.9], [-2.2, 3.8, 12.93], [0.0, 5.07, 14.65], [-2.2, 6.34, 17.66], [0.0, 7.61, 19.38], [0.0, 5.07, 21.42], [-2.2, 6.34, 23.46], [0.0, 7.61, 25.18], [-17.57, 5.07, 28.19], [-2.2, 6.34, 29.91], [-2.19, 3.79, 31.92], [0.11, 5.11, 33.99], [-2.01, 6.02, 36.67], [-13.51, 2.2, 56.9], [-10.46, 0.73, 56.37], [-9.32, 1.96, 56.82], [-12.14, 1.39, 56.49], [-10.03, 6.84, 56.71], [-7.74, 3.83, 56.45], [-10.74, 4.37, 56.09], [-9.39, 3.46, 55.87], [-12.28, 4.27, 55.39], [-12.24, 1.4, 54.67], [-10.47, 5.99, 55.36], [-12.21, 5.83, 54.69], [-10.68, 0.73, 54.54], [-9.29, 3.0, 54.21], [-12.31, 3.02, 54.19], [-7.84, 0.61, 54.23], [-9.2, 5.73, 54.08], [-13.5, 6.54, 53.79], [-9.32, 1.38, 53.7], [-9.34, 4.29, 53.11], [-12.29, 3.35, 52.53], [-7.89, 4.18, 52.13], [-10.8, 4.21, 52.16], [-13.21, 6.79, 52.05], [-9.26, 1.32, 51.97], [-12.19, 1.85, 51.66], [-13.54, 0.75, 51.41], [-13.54, 5.45, 51.0], [-10.61, 1.65, 50.89], [-10.61, 4.55, 50.47], [-9.26, 5.65, 50.22], [-12.19, 5.12, 49.91], [-10.28, 2.98, 49.83], [-7.88, 0.37, 49.72], [-10.82, 0.39, 49.71], [-9.37, 7.13, 49.3], [-12.3, 0.47, 48.75], [-12.3, 5.17, 48.18], [-10.61, 2.75, 48.15], [-12.19, 1.99, 47.92], [-10.82, 4.4, 47.63], [-9.37, 6.8, 47.61], [-12.29, 6.79, 47.61], [-7.89, 4.4, 47.6], [-9.26, 1.99, 47.3], [-13.54, 2.75, 47.08], [-9.37, 5.17, 47.05], [-9.37, 0.47, 46.47], [-12.29, 7.12, 45.92], [-7.89, 0.39, 45.52], [-10.81, 0.37, 45.5], [-13.21, 2.98, 45.39], [-9.26, 5.12, 45.31], [-12.19, 5.65, 45.0], [-13.54, 4.55, 44.75], [-13.54, 1.65, 44.34], [-10.61, 5.46, 44.22], [-10.61, 0.75, 43.81], [-9.26, 1.85, 43.56], [-12.22, 1.28, 43.24], [-10.31, 6.78, 43.15], [-7.87, 4.2, 43.07], [-10.82, 4.19, 43.08], [-9.36, 3.35, 42.67], [-12.27, 4.3, 42.09], [-12.27, 1.38, 41.49], [-10.62, 6.55, 41.43], [-12.14, 5.74, 41.11], [-10.78, 0.6, 41.0], [-9.33, 3.01, 41.02], [-12.19, 3.01, 41.0], [-7.75, 0.62, 40.61], [-9.3, 5.82, 40.55], [-13.41, 6.02, 39.82], [-9.37, 1.39, 40.49], [-9.34, 4.26, 39.81], [-12.24, 3.45, 39.33], [-7.75, 4.46, 39.17], [-10.64, 3.9, 38.75], [-13.04, 6.87, 38.43], [-9.23, 1.45, 38.75], [-12.14, 1.97, 38.39], [-13.38, 0.82, 38.77], [-10.48, 2.33, 37.97], [-1.8, 2.2, 56.9], [-16.32, 0.73, 56.37], [-15.17, 1.96, 56.82], [-0.42, 1.39, 56.49], [-15.89, 6.84, 56.71], [-13.6, 3.83, 56.45], [-16.6, 4.37, 56.09], [-15.25, 3.46, 55.87], [-0.57, 4.27, 55.39], [-0.53, 1.4, 54.67], [-16.33, 5.99, 55.36], [-0.49, 5.83, 54.69], [-16.54, 0.73, 54.54], [-15.14, 3.0, 54.21], [-0.59, 3.02, 54.19], [-13.69, 0.61, 54.23], [-15.05, 5.73, 54.08], [-1.79, 6.54, 53.79], [-15.18, 1.38, 53.7], [-15.2, 4.29, 53.11], [-0.57, 3.35, 52.53], [-13.75, 4.18, 52.13], [-16.66, 4.21, 52.16], [-1.49, 6.79, 52.05], [-15.12, 1.32, 51.97], [-0.48, 1.85, 51.66], [-1.83, 0.75, 51.41], [-1.82, 5.45, 51.0], [-16.47, 1.65, 50.89], [-16.47, 4.55, 50.47], [-15.12, 5.65, 50.22], [-0.48, 5.12, 49.91], [-16.14, 2.98, 49.83], [-13.74, 0.37, 49.72], [-16.68, 0.39, 49.71], [-15.22, 7.13, 49.3], [-0.59, 0.47, 48.75], [-0.59, 5.17, 48.18], [-16.47, 2.75, 48.15], [-0.48, 1.99, 47.92], [-16.68, 4.4, 47.63], [-15.22, 6.8, 47.61], [-0.58, 6.79, 47.61], [-13.75, 4.4, 47.6], [-15.12, 1.99, 47.3], [-1.82, 2.75, 47.08], [-15.23, 5.17, 47.05], [-15.23, 0.47, 46.47], [-0.58, 7.12, 45.92], [-13.75, 0.39, 45.52], [-16.67, 0.37, 45.5], [-1.49, 2.98, 45.39], [-15.12, 5.12, 45.31], [-0.48, 5.65, 45.0], [-1.83, 4.55, 44.75], [-1.82, 1.65, 44.34], [-16.47, 5.46, 44.22], [-16.47, 0.75, 43.81], [-15.12, 1.85, 43.56], [-0.51, 1.27, 43.23], [-16.16, 6.78, 43.14], [-13.73, 4.21, 43.06], [-16.67, 4.18, 43.09], [-15.21, 3.34, 42.66], [-0.55, 4.29, 42.12], [-0.53, 1.35, 41.49], [-16.4, 6.55, 41.41], [-0.4, 5.74, 41.14], [-16.62, 0.6, 40.96], [-15.24, 3.03, 41.0], [-0.53, 2.99, 41.03], [-13.63, 0.76, 40.6], [-15.13, 5.83, 40.5], [-1.75, 6.08, 40.01], [-15.21, 1.44, 40.42], [-15.19, 4.26, 39.79], [-0.54, 3.48, 39.38], [-13.62, 4.38, 39.12], [-16.53, 3.89, 38.74], [-1.42, 6.89, 38.47], [-15.08, 1.49, 38.65], [-0.51, 1.99, 38.48], [-1.74, 0.89, 38.8], [-16.42, 2.31, 37.97], [-7.65, 2.2, 56.9], [-4.6, 0.73, 56.37], [-3.46, 1.96, 56.82], [-6.28, 1.39, 56.49], [-4.17, 6.84, 56.71], [-1.89, 3.83, 56.45], [-4.88, 4.37, 56.09], [-3.53, 3.46, 55.87], [-6.43, 4.27, 55.39], [-6.39, 1.4, 54.67], [-4.62, 5.99, 55.36], [-6.35, 5.83, 54.69], [-4.83, 0.73, 54.54], [-3.43, 3.0, 54.21], [-6.45, 3.02, 54.19], [-1.98, 0.61, 54.23], [-3.34, 5.73, 54.08], [-7.65, 6.54, 53.79], [-3.46, 1.38, 53.7], [-3.48, 4.29, 53.11], [-6.43, 3.35, 52.53], [-2.03, 4.18, 52.13], [-4.94, 4.21, 52.16], [-7.35, 6.79, 52.05], [-3.41, 1.32, 51.97], [-6.33, 1.85, 51.66], [-7.68, 0.75, 51.41], [-7.68, 5.45, 51.0], [-4.75, 1.65, 50.89], [-4.75, 4.55, 50.47], [-3.4, 5.65, 50.22], [-6.34, 5.12, 49.91], [-4.42, 2.98, 49.83], [-2.03, 0.37, 49.72], [-4.96, 0.39, 49.71], [-3.51, 7.13, 49.3], [-6.44, 0.47, 48.75], [-6.44, 5.17, 48.18], [-4.75, 2.75, 48.15], [-6.33, 1.99, 47.92], [-4.96, 4.4, 47.63], [-3.51, 6.8, 47.61], [-6.44, 6.79, 47.61], [-2.03, 4.4, 47.6], [-3.41, 1.99, 47.3], [-7.68, 2.75, 47.08], [-3.51, 5.17, 47.05], [-3.51, 0.47, 46.47], [-6.44, 7.12, 45.92], [-2.03, 0.39, 45.52], [-4.95, 0.37, 45.5], [-7.35, 2.98, 45.39], [-3.41, 5.12, 45.31], [-6.33, 5.65, 45.0], [-7.68, 4.55, 44.75], [-7.68, 1.65, 44.34], [-4.75, 5.46, 44.22], [-4.75, 0.75, 43.81], [-3.4, 1.85, 43.56], [-6.36, 1.27, 43.23], [-4.44, 6.78, 43.15], [-2.02, 4.22, 43.06], [-4.95, 4.19, 43.08], [-3.49, 3.34, 42.68], [-6.42, 4.27, 42.11], [-6.4, 1.35, 41.5], [-4.74, 6.53, 41.45], [-6.28, 5.73, 41.15], [-4.92, 0.58, 40.98], [-3.49, 2.99, 41.02], [-6.37, 2.98, 41.01], [-1.9, 0.62, 40.61], [-3.45, 5.81, 40.56], [-7.62, 6.08, 40.0], [-3.51, 1.39, 40.47], [-3.48, 4.25, 39.82], [-6.4, 3.47, 39.35], [-1.9, 4.46, 39.18], [-4.79, 3.88, 38.76], [-7.26, 6.9, 38.48], [-3.39, 1.45, 38.72], [-6.36, 2.01, 38.38], [-7.58, 0.9, 38.79], [-4.68, 2.31, 37.97]], "largest_force_eV_per_A": 0.068}, "notes_on_the_results": {"warnings": ["Spin–orbit coupling may close or invert Bi₂Te₃'s gap, so its edges may be out by a few tenths of an eV.", "Alone, the slab of Si₃N₄ has states deep in its gap, as a face that isn't fully reconstructed does. Its bare levels, the dipole and the work may therefore be far from a real surface's, and so may the line-up where the crystals hardly bond.", "The comparison with measurements had no search of the whole zone, and took every spin–orbit shift from r²SCAN, so it doesn't test how the edges of Bi₂Te₃ are found here."]}, "run_times": ["structure search with the learned potential PET-MAD and D3 (372 atoms): 1,666 s on 16 vCPUs (AMD EPYC).", "r²SCAN+rVV10 potentials and edges of a bulk crystal in our DFT code, 2 runs (5 to 28 atoms): 7 to 8 s each on 16 vCPUs (AMD EPYC).", "HSE06 band edges of a bulk crystal in our DFT code, 2 runs (5 to 28 atoms): 10 to 12 s each on 16 vCPUs (AMD EPYC).", "r²SCAN+rVV10 relaxation of a slab in our DFT code, 7 runs (120 to 372 atoms): 90 to 3,925 s each on 16 vCPUs (AMD EPYC, Intel Xeon).", "r²SCAN+rVV10 single point of a slab in our DFT code, 2 runs (372 atoms): 717 to 1,153 s each on 60 vCPUs (Intel Xeon).", "r²SCAN+rVV10 single point of a slab in our DFT code, 3 runs (120 to 252 atoms): 128 to 236 s each on 16 vCPUs (AMD EPYC).", "HSE06 band edges of Bi₂Te₃, at listed points and over the zone, in our DFT code (5 atoms): 14 s on 16 vCPUs (AMD EPYC).", "HSE06 band edges of Bi₂Te₃ over the zone, without and with spin–orbit coupling, each started from r²SCAN, in our DFT code (5 atoms): 174 s on 16 vCPUs (Intel Xeon).", "HSE06 band edges of Si₃N₄, at listed points and over the zone, in our DFT code (28 atoms): 23 s on 16 vCPUs (AMD EPYC)."]}